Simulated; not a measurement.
{"material": "P-3m1 Sb₂Te(0001) on Cmc2₁ Ag₅SbS₄(110)", "family": "metals on semiconductors and insulators", "design": {"substrate": "Ag5SbS4", "film": "Sb2Te", "fit": 1}, "method": "One abrupt interface between two stoichiometric slabs in vacuum, at 0 K, with the film strained to the substrate. Indices are on the axes of each space group's standard setting. Each crystal was relaxed beforehand in r²SCAN+rVV10 in VASP. The learned potential PET-MAD ranked its faces and endings, and with D3 chose the arrangement, and but for magnetic metals and some other magnets set the film's thinning and inner displacements and each slab's far face, which DFT holds as they are. r²SCAN+rVV10 in our DFT code (PAW, 480 eV, dipole correction) relaxed up to 6 Å on each side of the interface, and the same atoms of each slab alone, for up to three pairs of endings. The values are those of the pair with the highest work of separation less the cost of its two cuts, which is the potential's less what the bare slabs gain in DFT. Band edges are those of the unstrained bulk crystals in HSE06, plus any spin–orbit shift from r²SCAN in VASP, lined up by the atoms' potentials in each slab's middle, and followed to the interface along any field there.", "check_against_measurements": {"summary": "The barriers were compared with published measurements on 249 pairs, whatever face was measured and with a pair's two barriers related by its measured gap, and were 0.45 eV off for electrons and 0.53 for holes (root mean square), with the largest misses on wide gaps. Their differences between two substrates under one metal beat predicting none, though for electrons only narrowly without the gaps of over 5 eV, but those between two metals on one substrate didn't: they were 0.44 eV off against 0.38, though 70% of those measured at 0.2 eV or more had the right sign. The works were compared with those of 62 pairs, mostly from liquid drops on ceramics or glass and then raised by 28% (the median by which the solid metals' calculated surface energies exceed their liquids' measured surface tensions), and were 0.76 J/m² too high on average, most of all on nitrides, SiC and diamond, and their differences were worse than predicting none (1.04 against 0.54 J/m²). The dipole is unchecked. Where two metals' barriers were calculated to differ by 0.65 eV or more, the measured difference was typically a third of that, so a ranking of metals is the calculation's, and may not hold in real contacts. The 25 electron barriers that were calculated at 0.6 eV or less, with 1.5 eV or more for holes, were 0.5 eV too low on average. About a fifth of the library was added after this comparison: most of its magnets, ordered alloys and semimetals, every crystal of over 24 atoms, and those with Pr, Nd or a noble gas. Eleven electron barriers with those metals, seven of them Cr's, were then 0.77 eV off, or 0.43 without Cr on BN, which was 2.2 eV too low. Three more were stopped unfinished.", "properties": {"electron barrier": {"bar": "missed, with an error in a change of substrate of 0.63 eV, against a bar of 0.40 and 1.31 for predicting no change", "least_change_taken_as_resolved": "0.65 eV"}, "hole barrier": {"bar": "missed, with an error in a change of substrate of 0.80 eV, against a bar of 0.40 and 1.71 for predicting no change", "least_change_taken_as_resolved": "0.8 eV"}}, "failed": {"a barrier's change between two metals on one substrate": "an error of 0.44 eV, against a bar of 0.40 and 0.38 for predicting no change", "work of separation": "an error in a change of 1.04 J/m², against a bar of 0.45 and 0.54 for predicting no change"}}, "known_limit": "Against measurements of liquid metals on crystals with a gap, this method's works of separation did worse than predicting no change. They are those of ideal, clean faces, and can be many times the measured ones, above all on diamond, SiC and nitrides.", "warnings": ["Nothing tests how far the two crystals would react in time, or whether this interface could be grown. Other faces, endings or oxygen contents can give very different values."], "caution": "Some of these results are doubtful; see the notes after them.", "substrate": {"formula": "Ag5SbS4", "space_group": "Cmc2_1", "lattice_lengths_A": [7.787, 12.319, 8.581], "face": "(110)", "cells_in_the_ending": 1, "outer_planes_before_relaxing": "Ag, S at 0.6 Å, S at 1.1 Å, Ag at 1.8 Å (the cut goes through a plane of Ag₂, and leaves it partly filled, with Ag)", "on_the_relaxed_bare_face": "each element's outermost atom lies at a depth of 0.0 Å for S, 0.2 Å for Ag and 2.4 Å for Sb", "hse06_gap_eV": 1.48, "r2scan_rvv10_gap_without_spin_orbit_coupling_eV": 1.01, "spin_orbit_coupling_included": true, "bare_ionisation_energy_eV": 6.17, "bare_electron_affinity_eV": 4.69}, "film": {"formula": "Sb2Te", "space_group": "P-3m1", "lattice_lengths_A": [4.316, 4.316, 17.768], "face": "(0001)", "cells_in_the_ending": 1, "outer_planes_before_relaxing": "Sb, Sb at 1.5 Å", "on_the_relaxed_bare_face": "each element's outermost atom lies at a depth of 0.0 Å for Sb and 8.1 Å for Te", "note": "The lattice lengths are the unstrained crystal's, and the bare levels the strained film's.", "bare_work_function_eV": 4.17}, "fit": "4 cells of Sb₂Te(0001) on 1 of Ag₅SbS₄(110), with [1-100] along [1-10], in 62.5 Å² and 116 atoms; the film is strained by −0.6% and −2.5% in the plane and +2.6% along its normal", "values": {"electron_barrier_eV": -0.04, "hole_barrier_eV": 1.52, "work_of_separation_J_per_m2": 0.31, "shortest_distance_across_A": 2.94, "interface_dipole_eV": -0.47}, "standard_errors": {"electron_barrier_eV": 0.2, "hole_barrier_eV": 0.2, "interface_dipole_eV": 0.2}, "definitions": {"electron_barrier_eV": "The substrate's conduction edge less the Fermi level.", "hole_barrier_eV": "The Fermi level less the substrate's valence edge.", "work_of_separation_J_per_m2": "The energy to part the interface into two relaxed slabs, with the film still strained.", "shortest_distance_across_A": "The shortest distance between an atom of the substrate and one of the film.", "interface_dipole_eV": "How far joining raises the film's levels against the substrate's, from where a common vacuum level puts them.", "standard_errors": "Rough allowances for tied endings, a field in a slab, charge in r²SCAN's bands or a semimetal's gap on the k-mesh. They aren't statistical, and leave out the method's own error."}, "search": ["the learned potential PET-MAD, with D3's dispersion, relaxed 32 placings of 2 pairs of endings, and has a work of separation of 0.37 J/m² for this one", "Ag₅SbS₄ ends, before relaxing and in one cell of its face, in Ag, S at 0.6 Å, S at 1.1 Å, Ag at 1.8 Å (the cut goes through a plane of Ag₂, and leaves it partly filled, with Ag)", "Sb₂Te ends, before relaxing and in one cell of its face, in Sb, Sb at 1.5 Å"], "other_endings": ["in the same DFT with Sb₂Te ending in Te, Sb at 1.7 Å, which ranks 0.04 J/m² behind: electron barrier −0.04 eV, hole barrier 1.52 eV, dipole −0.42 eV and work of separation 0.27 J/m², with a bare work function of 4.22 eV for Sb₂Te and Te–Ag nearest across (its joined cell's furthest atom, of Ag, moved 0.99 Å; less sure, for charge in r²SCAN's own bands and a negative barrier)"], "bonding": "shortest distance across 2.94 Å (Sb–Ag, the film's atom first); contacts within 1.17 times their covalent radii and 0.7 Å of both atoms' shortest: Sb–Ag 1.6 per nm² at 2.94 Å", "structure": {"cell_A": [[7.287, 0.0, 0.0], [0.0, 8.581, 0.0], [0.0, 0.0, 60.48]], "symbols": "Ag S S Ag Ag Ag Sb Ag S S S S Ag Sb Ag Ag Ag Ag S S S S Ag Ag Ag Ag Sb Ag S S S S Ag Sb Ag Ag Ag Ag S S S S Ag Ag Ag Ag Sb Ag S S S S Ag Sb Ag Ag Ag Ag S S S S Ag Ag Ag Ag Sb Ag S S S S Ag Sb Ag Ag Ag S S Ag Te Sb Te Sb Te Sb Sb Sb Sb Te Sb Te Sb Te Sb Sb Sb Sb Te Sb Te Sb Te Sb Sb Sb Sb Te Sb Te Sb Te Sb Sb Sb Sb", "substrate_atoms": 80, "positions_from_the_learned_potential_A": [[4.09, 6.18, 8.09], [1.92, 7.11, 7.86], [6.18, 5.13, 8.39], [2.86, 8.45, 9.55], [6.97, 7.24, 9.53], [1.98, 5.63, 9.93], [5.66, 3.69, 10.27], [2.18, 3.04, 11.47], [7.09, 0.34, 11.37], [4.01, 5.09, 11.48], [3.41, 0.97, 11.58], [0.25, 4.56, 11.63], [5.3, 7.21, 11.91], [1.73, 8.02, 12.63], [5.45, 1.29, 13.23], [0.45, 2.98, 13.67], [3.69, 4.24, 13.88], [6.63, 5.69, 13.99], [1.46, 0.87, 14.61], [4.86, 7.35, 14.62], [5.53, 3.06, 15.04], [1.64, 5.16, 15.06], [3.76, 1.4, 15.68], [6.7, 8.53, 15.79], [2.59, 7.24, 16.11], [5.05, 5.69, 16.5], [1.33, 3.68, 17.0], [5.16, 2.94, 17.74], [2.95, 0.31, 18.02], [7.0, 5.16, 18.11], [6.52, 0.87, 18.14], [3.27, 4.6, 18.23], [1.07, 7.24, 18.51], [4.9, 7.97, 19.25], [1.18, 1.4, 19.75], [3.64, 2.94, 20.14], [6.81, 4.24, 20.46], [2.47, 5.69, 20.57], [4.59, 0.87, 21.19], [0.7, 7.35, 21.21], [1.37, 3.06, 21.62], [4.77, 5.16, 21.64], [6.88, 1.4, 22.26], [2.54, 8.53, 22.37], [5.71, 7.24, 22.69], [0.89, 5.69, 23.08], [4.46, 3.68, 23.58], [1.0, 2.94, 24.32], [6.08, 0.31, 24.6], [2.84, 5.16, 24.69], [2.35, 0.87, 24.72], [6.4, 4.6, 24.81], [4.2, 7.24, 25.09], [0.74, 7.97, 25.83], [4.31, 1.4, 26.33], [6.77, 2.94, 26.72], [2.65, 4.24, 27.04], [5.6, 5.69, 27.15], [0.43, 0.87, 27.77], [3.83, 7.35, 27.79], [4.49, 3.06, 28.21], [0.61, 5.16, 28.22], [2.72, 1.4, 28.84], [5.61, 0.05, 28.91], [1.59, 7.28, 29.13], [3.84, 5.57, 29.59], [0.32, 3.74, 30.2], [4.05, 2.95, 30.9], [1.81, 0.27, 31.19], [5.9, 5.28, 31.19], [5.31, 0.8, 31.37], [2.21, 4.64, 31.5], [7.14, 7.35, 31.33], [3.67, 7.92, 32.5], [0.09, 1.37, 32.85], [2.47, 2.94, 33.31], [6.25, 4.16, 33.25], [3.15, 0.78, 34.4], [0.15, 2.9, 34.85], [5.24, 1.89, 34.76], [3.88, 0.62, 52.62], [5.07, 2.77, 50.91], [6.27, 0.62, 48.92], [3.82, 0.62, 46.96], [5.02, 2.76, 45.24], [6.27, 0.62, 42.58], [3.82, 0.61, 41.04], [5.04, 2.77, 38.71], [6.2, 0.55, 37.22], [3.88, 4.91, 52.62], [5.07, 7.06, 50.91], [6.27, 4.91, 48.92], [3.82, 4.91, 46.96], [5.02, 7.05, 45.24], [6.27, 4.91, 42.58], [3.82, 4.91, 41.04], [4.98, 7.02, 38.75], [6.2, 4.93, 37.15], [0.24, 2.76, 52.62], [1.43, 4.91, 50.91], [2.63, 2.76, 48.92], [0.17, 2.76, 46.96], [1.38, 4.91, 45.24], [2.62, 2.76, 42.58], [0.18, 2.76, 41.03], [1.37, 4.92, 38.69], [2.61, 2.81, 37.13], [0.24, 7.05, 52.62], [1.43, 0.62, 50.91], [2.63, 7.06, 48.92], [0.17, 7.06, 46.96], [1.38, 0.62, 45.24], [2.62, 7.05, 42.58], [0.18, 7.05, 41.04], [1.42, 0.62, 38.66], [2.59, 7.04, 37.12]], "relaxed_positions_A": [[4.09, 6.18, 8.09], [1.92, 7.11, 7.86], [6.18, 5.13, 8.39], [2.86, 8.45, 9.55], [6.97, 7.24, 9.53], [1.98, 5.63, 9.93], [5.66, 3.69, 10.27], [2.18, 3.04, 11.47], [7.09, 0.34, 11.37], [4.01, 5.09, 11.48], [3.41, 0.97, 11.58], [0.25, 4.56, 11.63], [5.3, 7.21, 11.91], [1.73, 8.02, 12.63], [5.45, 1.29, 13.23], [0.45, 2.98, 13.67], [3.69, 4.24, 13.88], [6.63, 5.69, 13.99], [1.46, 0.87, 14.61], [4.86, 7.35, 14.62], [5.53, 3.06, 15.04], [1.64, 5.16, 15.06], [3.76, 1.4, 15.68], [6.7, 8.53, 15.79], [2.59, 7.24, 16.11], [5.05, 5.69, 16.5], [1.33, 3.68, 17.0], [5.16, 2.94, 17.74], [2.95, 0.31, 18.02], [7.0, 5.16, 18.11], [6.52, 0.87, 18.14], [3.27, 4.6, 18.23], [1.07, 7.24, 18.51], [4.9, 7.97, 19.25], [1.18, 1.4, 19.75], [3.64, 2.94, 20.14], [6.81, 4.24, 20.46], [2.47, 5.69, 20.57], [4.59, 0.87, 21.19], [0.7, 7.35, 21.21], [1.37, 3.06, 21.62], [4.77, 5.16, 21.64], [6.88, 1.4, 22.26], [2.54, 8.53, 22.37], [5.71, 7.24, 22.69], [0.89, 5.69, 23.08], [4.46, 3.68, 23.58], [1.0, 2.94, 24.32], [6.08, 0.31, 24.6], [2.84, 5.16, 24.69], [2.35, 0.87, 24.72], [6.4, 4.6, 24.81], [4.2, 7.24, 25.09], [0.74, 7.97, 25.83], [4.31, 1.4, 26.33], [6.77, 2.94, 26.72], [2.65, 4.24, 27.04], [5.6, 5.69, 27.15], [0.43, 0.87, 27.77], [3.83, 7.35, 27.79], [4.49, 3.06, 28.21], [0.61, 5.16, 28.22], [2.72, 1.4, 28.84], [5.61, 0.07, 28.92], [1.61, 7.26, 29.16], [3.87, 5.54, 29.57], [0.31, 3.75, 30.22], [4.03, 2.92, 31.01], [1.82, 0.29, 31.17], [5.91, 5.31, 31.19], [5.31, 0.8, 31.35], [2.23, 4.65, 31.45], [7.14, 7.38, 31.33], [3.68, 7.94, 32.51], [0.1, 1.37, 32.84], [2.44, 2.98, 33.36], [6.17, 4.19, 33.26], [3.16, 0.8, 34.38], [0.17, 2.93, 34.79], [5.26, 1.88, 34.78], [3.86, 0.62, 52.69], [5.05, 2.77, 50.98], [6.25, 0.62, 48.99], [3.8, 0.62, 47.03], [5.0, 2.77, 45.31], [6.25, 0.62, 42.65], [3.8, 0.62, 41.1], [5.04, 2.78, 38.7], [6.2, 0.54, 37.23], [3.86, 4.91, 52.69], [5.05, 7.06, 50.98], [6.25, 4.91, 48.99], [3.8, 4.91, 47.03], [5.0, 7.06, 45.31], [6.25, 4.91, 42.65], [3.8, 4.91, 41.1], [4.98, 7.02, 38.8], [6.18, 4.96, 37.16], [0.22, 2.76, 52.69], [1.41, 4.92, 50.98], [2.61, 2.77, 48.99], [0.15, 2.77, 47.03], [1.36, 4.91, 45.31], [2.6, 2.77, 42.65], [0.15, 2.77, 41.1], [1.36, 4.92, 38.69], [2.62, 2.82, 37.12], [0.22, 7.06, 52.69], [1.41, 0.63, 50.98], [2.61, 7.06, 48.99], [0.15, 7.06, 47.03], [1.36, 0.62, 45.31], [2.6, 7.06, 42.65], [0.15, 7.06, 41.1], [1.43, 0.63, 38.63], [2.6, 7.02, 37.14]], "largest_force_eV_per_A": 0.014}, "notes_on_the_results": {"warnings": ["Ag₅SbS₄'s bare levels, and so the dipole, are those of its partly filled plane, and may be far from a real surface's. So may the line-up, where the crystals hardly bond.", "The Fermi level has reached r²SCAN's own conduction band, whose carriers hold it back, so the barriers are less sure. The edges are read just behind the relaxed atoms.", "A negative barrier's size isn't reliable, since the edges were corrected after the charge had settled, and the k-mesh misses the band's extremum. It means that there is little or no barrier, and that the other is about the gap.", "Sb₂Te has few states at its Fermi level, which its faces, strain or doping can therefore move, and it's calculated without spin–orbit coupling. On this k-mesh its slab shows a gap of 0.12 eV, within which that level is unsure, and the standard errors allow half of it."]}, "run_times": ["structure search with the learned potential PET-MAD and D3 (116 atoms): 238 s on 16 vCPUs (AMD EPYC).", "r²SCAN+rVV10 potentials and edges of a bulk crystal in our DFT code (20 atoms): 12 s on 16 vCPUs (AMD EPYC).", "HSE06 band edges of a bulk crystal in our DFT code (20 atoms): 11 s on 60 vCPUs (AMD EPYC).", "r²SCAN+rVV10 relaxation of a slab in our DFT code, 5 runs (36 to 116 atoms): 20 to 277 s each on 16 vCPUs (AMD EPYC).", "r²SCAN+rVV10 single point of a slab in our DFT code, 3 runs (80 to 116 atoms): 206 to 625 s each on 60 vCPUs (AMD EPYC, Intel Xeon).", "r²SCAN+rVV10 single point of a slab in our DFT code, 2 runs (36 atoms): 48 to 54 s each on 16 vCPUs (AMD EPYC)."]}